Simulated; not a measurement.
{"property": "local vibrational modes of a defect", "host": "α-Al₂O₃", "formula": "Al2O3", "defect": "N on a site of O paired with Y on a site of Al", "symbol": "N_O–Y_Al", "charge": "+1", "space_group_of_the_host": "R-3c", "series": ["Local modes of N on a site of O paired with another defect, in α-Al₂O₃", "Local modes of N_O–Y_Al in α-Al₂O₃, by charge", "Local modes of N_O–Y_Al(+1) across hosts"], "method": "Every value is calculated by DFT, and not measured, in the plane-wave PAW program VASP 6.6.1, and is in the meta-GGA r²SCAN unless it's under another method's name. The cell has 80 sites, on the lattice of r²SCAN in our DFT code, with one mean-value k-point, a cutoff of 500 eV and the PAW files Al, N_GW_new, O_GW_new and Y_sv. Its charge has a uniform background, and its forces no correction for that. Each run began with a rough one in PBEsol, from neutral atoms, whose mismatch in charge can set off a BRMIX warning there. The form and spin that it starts from were the lowest at this charge in HSE06, in a search of many sites, shapes and spins in our DFT code, on an earlier build, in which this charge is stable for some Fermi levels. That leaves out states whose carrier spreads into the host's bands. Such a search misses a lower form in about 4% of cases. r²SCAN relaxed that start, and moved the light atom (N#1) by ±0.02 Å along three axes. The other force constants began as the perfect supercell's in r²SCAN, with guessed springs for new bonds. Those that a local mode needs were then calculated, by further moves along it, until at least 95% of it lay along calculated moves. That analysis is by our own code. To compare methods, the screened hybrid HSE06 and the GGAs PBEsol and RPBE were each set to relax the defect in that cell, and to move one light atom there along its stiffest axis. All keep that one lattice. Each method's own would change its values. There is no dispersion term, spin–orbit coupling, temperature or zero-point expansion of the lattice.", "lab_check": "For modes of heavier atoms, r²SCAN passed a check against 45 measured lines in semiconductors, with none in an oxide. It found no mode for one. Its harmonic values of the rest were 2.0% off on average and 9% at worst, and its changes between defects in one host were 8% off, with the right sign in 269 of the 270 that were over 3%. HSE06 was about 2% off, and PBEsol and RPBE 3 to 4% too low. Over both H and heavier atoms, 45 isotope shifts were 4.6% off. Most of the measured lines were read in abstracts, reviews and tables, and no mode in a gap of the host's bands was among them.", "known_error": "In 95 defects in oxides, nitrides and other crystals with wide gaps, a cell of about twice this size changed local modes by 0.5% on average and 2.6% at most, but for one that relaxed otherwise. A 2×2×2 k-mesh changed those of about 120 defects by 0.2% on average and 3% at most. Harder PAW files at 950 eV changed 115 defects' modes by 0.5% on average and 7% at most. Moving every atom changed three defects' by at most 0.2%. A mode near a band's edge can count as local in one cell and not in another, and one can be missed if it's weakly localised, above all in a gap, or if it lies mostly on a displaced neighbour. Under 1,000 cm⁻¹ HSE06's values, which come from its forces, are now and then rough. ", "definitions": "A local mode here lies outside the perfect crystal's phonon bands (over 1% above their top, or in a gap and 2.5% clear of them), and has at least 30% of its kinetic energy on the light atoms and their neighbours. The defect's other atoms may have modes of their own, which are given apart, and only where they were calculated and lie over 2% above the bands. The point group is that of the atoms within about 3 Å of the defect, to 0.05 Å. Modes that it makes degenerate are given as one, at their mean, since the cell's shape and its k-points can split them, and can lower the point group too. Wavenumbers are harmonic unless they're called anharmonic, and are for each element's commonest isotope. Whether a mode shows in infrared absorption or Raman scattering isn't calculated. A light atom's force constants and own wavenumbers are with every other atom held, along its three principal axes, and aren't lines of a spectrum. Its quartiles are those of the wavenumbers among which its kinetic energy along that axis is shared once all atoms move. Inside the host's bands these are rough, since they rest mostly on the perfect crystal's force constants, and are no sharp lines. A small v is a vacancy.", "structure_in_r²SCAN": {"point_group": "C1", "atoms_Å": {"N#1": "0.000 0.000 0.000", "O#2": "0.011 1.566 -0.055", "Al#3": "0.985 0.617 1.487", "Al#4": "0.927 0.671 -1.551", "Al#5": "-1.581 -0.658 0.889", "Y#6": "0.845 -1.961 -0.482"}, "largest_force_left_eV/Å": 0.009}, "electrons_in_r²SCAN": {"net_spin_μB": 0, "least_gap_within_one_spin_at_the_k_point_eV": 4.26, "energies_of_other_net_spins_above_it_unrelaxed_eV": {"2 μB": 3.52}}, "top_of_the_host's_phonon_bands_in_r²SCAN": "877 cm⁻¹, from the force constants of a perfect cell of 190 sites. Those lack the long-range field of the longest longitudinal optical waves, which may lie higher, or in a gap. Without that field a gap among the optical bands can also close, and a mode in it then isn't listed.", "local_modes": "In r²SCAN none was found about N#1, whose motion is shared among the host's own modes, or only weakly localised.", "light_atoms_in_r²SCAN": [{"atom": "N#1", "neighbours_Å": {"O#2": 1.567, "Al#3": 1.888, "Al#4": 1.927, "Al#5": 1.929, "Y#6": 2.188}, "principal_axes": [{"axis": "0.72 -0.27 -0.64", "force_constant_eV/Å²": 28.2, "own_wavenumber_cm⁻¹": 740, "quartiles_cm⁻¹": [660, 800, 830]}, {"axis": "0.19 0.96 -0.20", "force_constant_eV/Å²": 26.8, "own_wavenumber_cm⁻¹": 722, "quartiles_cm⁻¹": [450, 830, 850]}, {"axis": "-0.67 -0.02 -0.74", "force_constant_eV/Å²": 21.3, "own_wavenumber_cm⁻¹": 642, "quartiles_cm⁻¹": [510, 700, 750]}]}], "own_wavenumber_of_N#1_along_its_stiffest_axis": {"by_method_cm⁻¹": {"r²SCAN": 740, "HSE06": 740, "PBEsol": 727, "RPBE": 733}, "methods'_range_as_%_of_their_mean": 1.8}, "bonds_by_method_Å": {"N#1–O#2": {"r²SCAN": 1.567, "HSE06": 1.528, "PBEsol": 1.552, "RPBE": 1.58}}, "host_crystal": {"primitive_cell_Å": ["-4.7596 0.0000 0.0000", "2.3798 -4.1219 0.0000", "-2.3798 1.3740 4.3321"], "supercell_matrices": {"80 sites": [[-2, -2, 0], [-2, 0, 0], [0, 0, -2]]}}, "run_times": ["r²SCAN relaxation, force constants and local modes, in VASP, in the small cell (80 atoms): 1,377 s on 16 vCPUs (AMD EPYC).", "HSE06 relaxation and displacements, in VASP, in the small cell (80 atoms): 1,161 s on 16 vCPUs (Intel Xeon).", "PBEsol relaxation and displacements, in VASP, in the small cell (80 atoms): 185 s on 16 vCPUs (AMD EPYC).", "RPBE relaxation and displacements, in VASP, in the small cell (80 atoms): 210 s on 16 vCPUs (AMD EPYC).", "r²SCAN single point at another spin, in VASP, in the small cell (80 atoms): 83 s on 16 vCPUs (AMD EPYC)."]}